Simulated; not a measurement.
{"formula": "Hf5In2C3", "space_group": "R-3m", "property": "plasma frequency and Fermi velocity", "method": {"name": "r²SCAN", "program": "The DFT code and BoltzTraP2 26.3.1", "known_error": "In our tests on 28 metals, its plasma frequencies missed the measured ones by 13% in the median and were mostly too high, most of all in the magnets Fe and FeSn, at 1.7 and 2.6 times the measured."}, "notes": ["BoltzTraP2 interpolated the bands from 391 irreducible k-points. The sums over the Fermi surface are at 300 K, without spin–orbit coupling. The plasma frequency is Drude's, unscreened. All electrons are taken to have one mean free path λ, which isn't calculated. Correlations that make electrons heavier are left out."], "structure": {"cell": {"a": 3.314, "c": 52.266}, "sites": [["Hf", "3a", 0, 0, 0], ["Hf", "6c", 0, 0, 0.1901], ["Hf", "6c", 0, 0, 0.285], ["In", "6c", 0, 0, 0.096], ["C", "3b", 0, 0, 0.5], ["C", "6c", 0, 0, 0.3599]], "relaxed_in": "r²SCAN", "starting_structure": "a guess, made by putting other elements into another crystal's structure, and relaxing or resizing it with learned potentials"}, "values": {"plasma_frequency_eV": 3.72, "rms_fermi_velocity_1e5_m_per_s": 6.28, "resistivity_times_mean_free_path_1e-16_ohm_m2": 23.4, "lowest_plasma_frequency_eV": 1.34, "highest_plasma_frequency_eV": 4.45, "resistivity_times_mean_free_path_along_best_axis_1e-16_ohm_m2": 16.5, "resistivity_times_mean_free_path_along_worst_axis_1e-16_ohm_m2": 135}, "ground_state": {"method": "r²SCAN", "program": "dft", "energy_above_hull_meV_per_atom": 0, "magnetic_order": "none"}, "notes_on_the_results": {"notes": ["The plasma frequency is 4.45 eV in the ab plane and 1.34 along c, with a root mean square of 3.72. On their own k-mesh, these sums have 0.22 states per eV and atom at the Fermi level.", "The resistivity times λ is 16.5 × 10⁻¹⁶ Ω m² in the ab plane and 135 along c, with a harmonic mean of 23.4."]}, "run_times": {"this_property": ["r²SCAN single point with band energies (10 atoms, 361 k-points, bands at 52 k-points): 18 s on 4 vCPUs (AMD EPYC).", "r²SCAN single point with band energies, 4 runs (10 atoms, 361 k-points): from 6 s (bands at 132 k-points) to 21 s (bands at 391 k-points) on 16 vCPUs (AMD EPYC), summing to 61 s.", "BoltzTraP2, band interpolation and Boltzmann transport, 3 runs (10 atoms, 5 bands): from 3 s (132 irreducible k-points) to 5 s (391 irreducible k-points) on 4 vCPUs (AMD EPYC), summing to 12 s.", "Together these used 18 vCPU-minutes."]}}